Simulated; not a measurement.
{"property": "energy of slip along a plane", "host": "RuSi", "host_structure": "B2", "slip": "slip by 1/2[1 -1 1] on (1 1 0)", "series": ["The slip by 1/2[1 -1 1] on (1 1 0) in B2 crystals", "Slip in B2 RuSi"], "definition": "It's the generalised stacking-fault energy: the excess over the perfect crystal, for each unit of area, as the crystal above a plane slips on that below. Its highest value is the unstable fault energy, and isn't a dislocation's Peierls barrier. On the straight path the atoms and the cell relax only along the normal. No atom relaxes along the vector, and the plane keeps its smallest cell, so a lower route may exist.", "method": "r²SCAN, with plane waves and PAW, in a leaning periodic cell of 22 atoms with no vacuum, and one slip plane in its 23 Å. The learned potential PET-MAD mapped 99 shifts, up to 0.9 Å to either side of the straight path. It found no route over 4% lower, and r²SCAN's top fell by under 2% when it was shaken and freed sideways. The plane waves faded out smoothly about a cutoff of 450 eV, with Gaussian smearing of 0.2 eV, and energies are taken to zero width. It was relaxed on 11×8×1 (generalised) k-points, and its energy is on 19×14×2 (generalised). The DFT code's search for lower electronic states ran on each final structure, and included magnetic ones. PBEsol, RPBE and LDA repeated the highest points and the end as single points on r²SCAN's structures, at 360, 360 and 360 eV. The structures were scaled by 0.999 for PBEsol, 1.012 for RPBE and 0.993 for LDA, which brings the pure host to that functional's own volume. There is no spin–orbit coupling, and no vibration or temperature. Neighbours are listed out to 3.08 Å, or to 1.22 times the nearest one's distance if that is more.", "known_errors": "The energy of slip hasn't been checked against measurements. Cells half as long again moved six curves' tops by 0.3% on average. A search on a wider grid, with about four times the points, found no lower unbroken path for any of 20 curves drawn at random.", "geometry_r2SCAN": {"vector_in_the_printed_cells_ang": [-1.457, -2.06, 0.0], "its_length_ang": 2.523, "gap_between_the_atomic_planes_ang": 2.06}, "straight_path": {"highest_energy_mJ_per_m2": {"r2SCAN": 1467, "PBEsol": 1527, "RPBE": 1343, "LDA": 1568}, "agreement": "The methods agree on the sign. They span 225, or 15% of their mean size.", "its_share_of_the_vector": 1.0, "remark": "The straight path is highest at its end, so no barrier holds the fault there. Before that it peaks near 0.4 of the vector, at about 1063 mJ/m² in r²SCAN, and dips.", "steepest_slope_r2SCAN_GPa": 20.58, "curve_r2SCAN": {"share_of_the_vector": [0.1, 0.2, 0.3, 0.4, 0.5, 0.6, 0.7, 0.8, 0.9, 1.0], "energy_mJ_per_m2": [226, 705, 980, 1063, 1028, 1017, 1086, 1242, 1402, 1467], "restoring_stress_GPa": [16.52, 15.16, 6.24, -0.12, -1.3, 0.89, 4.73, 6.96, 4.76, 0.0], "expansion_along_the_normal_ang": [0.03, 0.11, 0.2, 0.28, 0.3, 0.29, 0.3, 0.33, 0.39, 0.42], "shortest_distance_across_the_plane_ang": ["Ru–Si 2.48", "Ru–Si 2.51", "Si–Ru 2.56", "Si–Si 2.55", "Si–Si 2.51", "Si–Si 2.50", "Si–Si 2.52", "Si–Si 2.59", "Si–Si 2.69", "Si–Si 2.79"]}, "at_the_highest_point_r2SCAN": {"on_the_coarser_mesh_mJ_per_m2": 1447, "nearest_inequivalent_atoms": [{"element": "Ru", "height_ang": -1.37, "neighbours_ang": "2 Si at 2.435, 4 Si at 2.526, 2 Ru at 2.893, 2 Ru at 2.914, 2 Ru at 2.998", "bader_charge_e": -0.69}, {"element": "Si", "height_ang": -1.25, "neighbours_ang": "4 Ru at 2.526, 2 Ru at 2.596, 2 Si at 2.794, 2 Si at 2.914, 2 Si at 2.920", "bader_charge_e": 0.47}, {"element": "Si", "height_ang": 1.13, "neighbours_ang": "4 Ru at 2.526, 2 Ru at 2.596, 2 Si at 2.794, 2 Si at 2.914, 2 Si at 2.920", "bader_charge_e": 0.47}, {"element": "Ru", "height_ang": 1.25, "neighbours_ang": "2 Si at 2.435, 4 Si at 2.526, 2 Ru at 2.893, 2 Ru at 2.914, 2 Ru at 2.998", "bader_charge_e": -0.69}, {"element": "Si", "height_ang": 3.2, "neighbours_ang": "2 Ru at 2.435, 4 Ru at 2.525, 2 Ru at 2.572, 2 Si at 2.914, 2 Si at 2.920, 2 Si at 2.931", "bader_charge_e": 0.89}, {"element": "Ru", "height_ang": 3.28, "neighbours_ang": "2 Si at 2.478, 4 Si at 2.525, 2 Si at 2.596, 2 Ru at 2.893, 2 Ru at 2.899, 2 Ru at 2.914", "bader_charge_e": -0.76}], "cell_ang": [[2.914, 0.0, 0.0], [0.0, 4.121, 0.0], [-1.457, 0.0, 23.08]], "atoms_ang": ["Ru 0.000 2.060 0.873", "Si 1.457 0.000 0.883", "Ru 0.000 0.000 2.927", "Si 1.457 2.060 2.947", "Ru 0.000 2.060 4.977", "Si 1.457 0.000 5.013", "Ru 0.000 0.000 7.017", "Si 1.457 2.060 7.097", "Ru 0.000 2.060 9.048", "Si 1.457 0.000 9.166", "Ru 1.457 2.060 11.668", "Si 0.000 0.000 11.550", "Ru 1.457 0.000 13.699", "Si 0.000 2.060 13.619", "Ru 1.457 2.060 15.738", "Si 0.000 0.000 15.703", "Ru 1.457 0.000 17.789", "Si 0.000 2.060 17.769", "Ru 1.457 2.060 19.843", "Si 0.000 0.000 19.833", "Ru 1.457 0.000 21.898", "Si 0.000 2.060 21.898"]}}, "energy_at_the_straight_path's_end_mJ_per_m2": {"r2SCAN": 1467, "PBEsol": 1527, "RPBE": 1343, "LDA": 1568}, "perfect_crystal_r2SCAN": {"space_group": "Pm-3m (221)", "unstrained_cell_to_which_the_indices_refer": {"a_ang": 2.914, "b_ang": 2.914, "c_ang": 2.914, "alpha": 90.0, "beta": 90.0, "gamma": 90.0}, "bulk_modulus_at_fixed_shape_and_sites_GPa": 279, "atoms": [{"element": "Ru", "neighbours_ang": "8 Si at 2.523, 6 Ru at 2.914", "bader_charge_e": -0.77}, {"element": "Si", "neighbours_ang": "8 Ru at 2.523, 6 Si at 2.914", "bader_charge_e": 0.77}]}, "run_times": ["r²SCAN relaxation of the perfect crystal, in the DFT code (2 atoms): 16 s on 8 vCPUs (AMD EPYC).", "a search of paths of slip on the learned potential PET-MAD (12 atoms): 24 s on 16 vCPUs (AMD EPYC).", "r²SCAN single points of the perfect crystal, in the DFT code (22 atoms): 185 s on 8 vCPUs (AMD EPYC).", "r²SCAN relaxations and single points along a slip, in the DFT code, 2 runs (22 atoms): 177 to 1,693 s each on 16 vCPUs (AMD EPYC).", "PBEsol search for the perfect crystal's volume, in the DFT code (2 atoms): 4 s on 8 vCPUs (AMD EPYC).", "PBEsol single points on r²SCAN's structures, in the DFT code (22 atoms): 103 s on 16 vCPUs (AMD EPYC).", "RPBE search for the perfect crystal's volume, in the DFT code (2 atoms): 6 s on 8 vCPUs (AMD EPYC).", "RPBE single points on r²SCAN's structures, in the DFT code (22 atoms): 136 s on 16 vCPUs (AMD EPYC).", "LDA search for the perfect crystal's volume, in the DFT code (2 atoms): 5 s on 8 vCPUs (AMD EPYC).", "LDA single points on r²SCAN's structures, in the DFT code (22 atoms): 98 s on 16 vCPUs (AMD EPYC)."]}